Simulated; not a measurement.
{"formula": "Fr3FeH6", "space_group": "Fm-3m", "property": "effective masses", "method": {"name": "r²SCAN without spin–orbit coupling or phonons, as the bare bands' conductivity masses, averaged over each edge's carriers at 300 K", "program": "The DFT code and BoltzTraP2 26.3.1"}, "notes": ["The distance to the next band is the least at one k-point, among the states within 0.1 eV of the edge.", "The masses are averaged over magnetic domains.", "A density-of-states mass is that of one band with both spins which would hold as many carriers.", "Spin–orbit coupling splits a degenerate valence top, and in our tests on nine cubic crystals made the holes' density-of-states mass 1.8 times lighter.", "The moments are held in their order, which a real crystal may have lost at 300 K. Another order, even of nearly the same energy, can halve or double a heavy mass.", "The remaining notes are on the crystal's structure and ground state.", "Nearly all the compounds of Fr from which the hull is built are copies of like elements' compounds, so a missing competing phase is likelier than usual.", "r²SCAN can choose the wrong magnetic order, or give one to a crystal that really has none."], "caution": "Some of these results are doubtful; see the notes after them.", "values": {"electron_mass_mₑ": 0.66, "electron_density_of_states_mass_mₑ": 0.4, "effective_density_of_conduction_states_at_300_K_per_cm3": 6.3e+18, "conduction_bottom_at": "X", "distance_to_the_next_conduction_band_of_its_spin_eV": 1.33, "distance_to_the_conduction_bottom_of_the_other_spin_eV": 0.65, "hole_mass_mₑ": 22, "hole_density_of_states_mass_mₑ": 14, "effective_density_of_valence_states_at_300_K_per_cm3": 1.3e+21, "valence_top_at": "Γ", "distance_to_the_next_valence_band_of_its_spin_eV": 0.0, "distance_to_the_valence_top_of_the_other_spin_eV": 0.74}, "structure": {"cell": {"a": 9.202}, "sites": [["Fr", "4a", 0, 0, 0], ["Fr", "8c", 0.25, 0.25, 0.25], ["Fe", "4b", 0.5, 0.5, 0.5], ["H", "24e", 0.324, 0, 0]], "relaxed_in": "r²SCAN", "starting_structure": "a guess, made by putting other elements into another crystal's structure, with its cell estimated from like compounds, by learned potentials and a fit to DFT's volumes"}, "ground_state": {"method": "r²SCAN", "program": "dft", "energy_above_hull_meV_per_atom": 0, "magnetic_order": "ferromagnetic", "kind_of_order_is_decided_in_this_method": false}, "notes_on_the_results": {"notes": ["Two bands of one spin meet at the valence top, to within 5 meV.", "The gap of these bands, 0.64 eV, is well under HSE06's, 2.40, but HSE06 can overstate the gaps of such compounds, so either may be the nearer.", "The remaining notes are on the crystal's structure and ground state.", "The magnetic order is undecided, since no other order was obtained on this structure.", "A distortion to a lower symmetry strains the crystal by up to 0.3%, which is averaged out in the structure that is given.", "Without a U, the gap in r²SCAN of a compound with moments on an open d shell can be several times too narrow."], "on_the_method": {"known_error": "We have no test on magnets or on bands as narrow as its holes', whose masses depend strongly on the functional, and whose real carriers often hop as small polarons."}}, "run_times": {"this_property": ["r²SCAN single point with band energies, 5 runs (10 atoms, 200 k-points, spin-polarised): from 15 s (bands at 58 k-points) to 39 s (bands at 320 k-points) on 16 vCPUs (Intel Xeon), summing to 2.2 min.", "BoltzTraP2, band interpolation and Boltzmann transport (10 atoms, 3 bands, 189 irreducible k-points): 3 s on 4 vCPUs (AMD EPYC).", "Together these used 35 vCPU-minutes."]}}